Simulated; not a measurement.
{"property": "cleavage with guests", "host": "Si", "host_structure": "diamond-cubic", "plane": "(1 1 1)", "guest": "P on Si sites", "coverage": "7.8 per nm², which is 1 in 1 of the plane's own cells", "series": ["The cleavage of diamond-cubic Si on (1 1 1), with guests on Si sites, 1 in 1 cell", "The cleavage of diamond-cubic Si on (1 1 1), with P on Si sites"], "definition": "The guests lie in an ordered sheet at the cut. The work of separation is the energy to part the crystal at a cut, per unit area, and so is the sum of the two new faces' energies. The rigid one moves the two sides apart with no atom relaxed, and the traction is its slope with the opening. The relaxed work's change for each guest is the guest's energy on the new face less that in the crystal, which is the segregation energy in Rice and Wang's theory of embrittlement. A negative one weakens the crystal. The number of guests is fixed, as in a fast fracture, and every cell is neutral. The relaxed work takes them from their lowest form in the crystal to their lowest on a face, and the rigid one parts the crystal as it has relaxed around them. The rigid values are those of one cut. The cut one layer further along, or one that leaves the guests on the other half, can be weaker. Other defects of the same atoms in the crystal, such as an interstitial guest beside a vacancy, weren't searched, and may be lower. The z axis is the plane's normal, so a slab's upper face is (1 1 1).", "method": "r²SCAN in VASP 6.6.1 (a patched build), on 12 sites that are 18.8 Å thick, in a cell of 3.85 × 3.85 Å at 60°, with about 12.5 Å of vacuum once they're apart. The learned potential PET-MAD ranked the plane's cuts, of which r²SCAN's lowest was taken, and searched the clean faces for a reconstruction in this cell. It then relaxed the guest from the faces' outermost Si sites, and from each sort of Si site in the crystal, in 55 relaxations. r²SCAN relaxed the lowest forms, and every value and structure here is DFT's. In the crystal the plane's lattice and the cell's lean were held, and its height relaxed on the coarser mesh, so the traction at no opening isn't quite zero. Moments were tried with the guest in the crystal and on a face. Proposed forms in which a layer peels off, or a whole dense plane of a clean face slides onto other sites, were left out, since in a metastable crystal they begin another phase. The slab's middle, with 4 of its atoms, was held as in the crystal. The rest was relaxed on 36 k-points, and the energy is on 75 k-points, with Gaussian smearing of 0.1 eV and, where its faces differ, a dipole correction. A relaxation had that only if the slab has a gap and its two vacuum levels differ by over 1 eV. The closed cell has the same points in the plane, and its cut was opened by lengthening its third vector, with fewer points along that as it opens. All values are from plane waves to 600 eV and the PAW datasets Si and P_h. Stresses were corrected for the basis's Pulay stress. Moments, parallel on each face, were tried on the atoms that lose bonds, in the rigid cut and in any low slab with a gap under 0.6 eV. A magnetic state is given if it's over 4 meV lower, so where moments are just setting in, a traction can be too high by a few per cent of the peak. PBEsol and r²SCAN+rVV10 repeated the key energies, and the traction at r²SCAN's peak, as single points on its structures, strained to their own lattices, but for r²SCAN+rVV10, which is on r²SCAN's. HSE06 repeated the relaxed work on the unstrained structures and 16 k-points, with r²SCAN's change to the finer mesh added. The other functionals had the starting moments of r²SCAN's magnetic states, and tried no others. Bader's charges are from critic2. Its grid moves them by up to 0.07 e among the perfect crystal's like atoms, whose mean is given. In Si's buckled faces they make the raised atoms positive, though those are usually held to take the electrons, so they aren't a measure of how the dangling bonds are filled. Neighbours are listed out to 2.87 Å, or to 1.22 times the nearest one's distance if that is more, and gaps are those on the k-mesh. There is no spin–orbit coupling, zero-point motion or temperature.", "known_errors": "Values of this sort haven't been checked against measurements. In a few tests, a finer k-mesh, a thicker slab or single points in a second code, our DFT code, moved a guest's change in the relaxed work by about 0.01 eV, or under 1% of its cell's work. A harder search of 9 random cases moved none by over 0.01 eV. Those forms are included, but a face, or a guest on a site, may have a lower one too. The changes in the rigid work and the traction depend far more on the guest's form, and on how it lies to the cut: with N in AlN, two equally low forms give the first as 0.0 and −1.0 eV. ", "change_in_the_relaxed_work_eV_per_guest": {"r2SCAN": -1.54, "PBEsol": -1.36, "r2SCAN+rVV10": -1.5, "HSE06": -1.63}, "agreement_on_that_change": "The methods agree on the sign. They span 0.27 eV, or 18% of their mean size.", "change_in_the_relaxed_work_percent": {"r2SCAN": -61.4, "PBEsol": -52.1, "r2SCAN+rVV10": -55.2, "HSE06": -63.5}, "change_in_the_rigid_work_eV_per_guest": {"r2SCAN": -1.4, "PBEsol": -1.22, "r2SCAN+rVV10": -1.36}, "change_in_the_peak_traction_percent": {"r2SCAN": -20.6, "PBEsol": -18.3, "r2SCAN+rVV10": -19.8}, "agreement_on_the_traction's_change": "The methods agree on the sign. They span 2.3 percentage points, or 12% of their mean size.", "relaxed_work_of_separation_J_per_m2": {"with_guests": {"r2SCAN": 1.211, "PBEsol": 1.56, "r2SCAN+rVV10": 1.523, "HSE06": 1.168}, "clean": {"r2SCAN": 3.14, "PBEsol": 3.26, "r2SCAN+rVV10": 3.4, "HSE06": 3.2}}, "peak_traction_GPa": {"with_guests": {"r2SCAN": 17.7, "PBEsol": 17.5, "r2SCAN+rVV10": 18.2}, "clean": {"r2SCAN": 22.2, "PBEsol": 21.4, "r2SCAN+rVV10": 22.7}}, "cut": {"bonds_broken_in_the_cell": "1 Si–Si of 2.36 Å", "outermost_atoms": "1 Si on both faces", "gap_between_its_atomic_planes_ang": 2.36}, "perfect_crystal_r2SCAN": {"space_group": "Fd-3m (227)", "conventional_cell_to_which_the_indices_refer": {"a_ang": 5.44}, "gap_eV": 0.8, "atoms": [{"element": "Si", "neighbours_ang": "4 Si at 2.356", "bader_charge_e": 0.0}]}, "guest_in_the_crystal_r2SCAN": {"distance_from_the_cut's_middle_ang": 1.13, "neighbours_ang": "1 Si at 2.269, 3 Si at 2.312", "bader_charge_e": -1.5, "expansion_along_the_normal_on_the_coarser_mesh_ang": -0.33, "that_on_the_finer_mesh_estimated_from_its_remaining_stress_ang": -0.37, "gap_eV": 0.0, "starts_on_the_coarser_mesh": [{"start": "one of the search's", "ended": "as the one given"}, {"start": "a shake of the best", "energy_eV": 0.0}], "structure": {"cell_ang": [[3.847, 0.0, 0.0], [1.923, 3.331, 0.0], [0.0, 0.0, 18.519]], "atoms_ang": ["Si 1.923 1.110 1.090", "Si 3.847 2.221 1.817", "Si 3.847 2.221 4.174", "Si 5.770 3.331 4.955", "Si 5.770 3.331 7.313", "Si 7.693 4.442 8.095", "Si 7.693 4.442 10.451", "Si 9.617 5.552 11.233", "Si 9.617 5.552 13.592", "Si 11.540 6.663 14.359", "Si 11.540 6.663 16.699", "P 13.463 7.773 17.340"]}}, "guest_on_a_face_r2SCAN": {"face": "upper", "height_over_the_host's_outermost_atom_ang": 0.89, "neighbours_ang": "3 Si at 2.392", "bader_charge_e": -1.03, "moment_muB": 0.0, "slab_gap_eV": 0.45, "ionisation_energy_of_the_highest_filled_level_which_may_be_a_surface_state_eV": {"upper_face": 5.49, "lower_face": 4.68}, "moment_muB_per_cell": 1.0, "starts_on_the_coarser_mesh": [{"start": "one of the search's", "ended": "as the one given"}, {"start": "one of the search's", "energy_eV": 0.61, "face": "upper", "height_over_the_host's_outermost_atom_ang": -1.06, "neighbours_ang": "1 Si at 2.263, 3 Si at 2.460", "moment_muB": 0.0}, {"start": "a shake of the best", "energy_eV": 0.0}], "structure": {"cell_ang": [[3.847, 0.0, 0.0], [1.923, 3.331, 0.0], [0.0, 0.0, 29.0]], "atoms_ang": ["Si 1.921 1.110 6.329", "Si 3.844 2.221 7.022", "Si 3.844 2.221 9.399", "Si 5.768 3.331 10.175", "Si 5.768 3.331 12.532", "Si 7.691 4.442 13.317", "Si 7.691 4.442 15.672", "Si 9.614 5.552 16.458", "Si 9.614 5.552 18.814", "Si 11.538 6.663 19.590", "Si 11.538 6.663 21.930", "P 13.461 7.773 22.819"]}}, "clean_slab_r2SCAN": {"ionisation_energy_of_the_highest_filled_level_which_may_be_a_surface_state_eV": 4.5, "moment_muB_per_cell": 2.0, "largest_move_from_the_crystal's_sites_ang": 0.08}, "rigid_opening_with_guests_r2SCAN": {"columns": ["opening_ang", "energy_J_per_m2", "traction_GPa", "gap_eV", "largest_moment_muB"], "rows": ["0 | 0.0 | 1.04 | 0.0 | –", "0.25 | 0.279 | 17.0 | 0.0 | –", "0.33 | 0.421 | 17.7 | 0.0 | –", "0.45 | 0.629 | 16.3 | 0.0 | –", "0.65 | 0.879 | 10.0 | 0.0 | 0.11", "0.9 | 1.085 | 6.54 | 0.0 | 0.16", "1.4 | 1.295 | 2.3 | 0.0 | 0.23", "2.2 | 1.396 | 0.58 | 0.16 | 0.26", "apart | 1.447 | – | 0.31 | 0.26"]}, "rigid_opening_clean_r2SCAN": {"columns": ["opening_ang", "energy_J_per_m2", "traction_GPa", "gap_eV", "largest_moment_muB"], "rows": ["0 | 0.0 | 0.01 | 0.81 | –", "0.25 | 0.252 | 17.1 | 0.78 | –", "0.45 | 0.648 | 21.6 | 0.74 | –", "0.6 | 0.979 | 22.2 | 0.7 | –", "0.65 | 1.09 | 22.2 | 0.68 | –", "0.9 | 1.627 | 20.5 | 0.57 | –", "1.4 | 2.519 | 15.0 | 0.2 | –", "2.2 | 3.051 | 2.63 | 0.58 | 0.24", "apart | 3.193 | – | 0.67 | 0.26"]}, "run_times": ["r²SCAN relaxation of the crystal, in VASP (2 atoms): 70 s on 16 vCPUs (AMD EPYC).", "a search of cuts and their faces on the learned potential PET-MAD (12 atoms): 92 s on 16 vCPUs (AMD EPYC).", "r²SCAN relaxation of a slab, in VASP, 5 runs (12 atoms): 86 to 318 s each on 16 vCPUs (AMD EPYC).", "r²SCAN relaxation of a slab, from a shake, in VASP, 3 runs (12 atoms): 368 to 542 s each on 16 vCPUs (AMD EPYC).", "a search of faces in a wider cell on the learned potential PET-MAD (12 atoms): 137 s on 16 vCPUs (AMD EPYC).", "a search of a guest's sites on the learned potential PET-MAD (12 atoms): 74 s on 16 vCPUs (AMD EPYC).", "r²SCAN single point of the closed cell, in VASP, 5 runs (12 atoms): 17 to 58 s each on 16 vCPUs (AMD EPYC, Intel Xeon).", "r²SCAN single point of a slab, in VASP, 6 runs (12 atoms): 110 to 332 s each on 16 vCPUs (AMD EPYC, Intel Xeon).", "r²SCAN single point of a partly opened cut, in VASP, 14 runs (12 atoms): 57 to 200 s each on 16 vCPUs (AMD EPYC, Intel Xeon).", "PBEsol relaxation of the crystal, in VASP (2 atoms): 32 s on 16 vCPUs (AMD EPYC).", "PBEsol single point of the closed cell, in VASP, 2 runs (12 atoms): 16 to 19 s each on 16 vCPUs (AMD EPYC, Intel Xeon).", "PBEsol single point of a slab, in VASP, 4 runs (12 atoms): 53 to 76 s each on 16 vCPUs (AMD EPYC, Intel Xeon).", "PBEsol single point of a partly opened cut, in VASP, 2 runs (12 atoms): 18 to 32 s each on 16 vCPUs (Intel Xeon).", "r²SCAN+rVV10 single point of the closed cell, in VASP, 2 runs (12 atoms): 41 to 65 s each on 16 vCPUs (AMD EPYC).", "r²SCAN+rVV10 single point of a slab, in VASP, 4 runs (12 atoms): 137 to 153 s each on 16 vCPUs (AMD EPYC, Intel Xeon).", "r²SCAN+rVV10 single point of a partly opened cut, in VASP, 2 runs (12 atoms): 70 to 88 s each on 16 vCPUs (AMD EPYC, Intel Xeon).", "HSE06 single point of the closed cell, in VASP, 2 runs (12 atoms): 94 to 97 s each on 32 vCPUs (AMD EPYC, Intel Xeon).", "HSE06 single point of a slab, in VASP, 2 runs (12 atoms): 189 to 404 s each on 32 vCPUs (AMD EPYC).", "r²SCAN trial of moments, in VASP, 2 runs (12 atoms): 81 to 166 s each on 16 vCPUs (AMD EPYC).", "r²SCAN relaxation of the crystal with its guest, in VASP (12 atoms): 74 s on 16 vCPUs (AMD EPYC).", "r²SCAN relaxation of the crystal with its guest, from a shake, in VASP (12 atoms): 185 s on 16 vCPUs (AMD EPYC)."]}